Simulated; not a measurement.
{"formula": "BaSrHgAs2", "space_group": "Cmc2_1", "property": "Bader charges", "method": {"name": "r²SCAN+rVV10, with Bader's analysis of the density", "program": "our DFT code", "known_error": "In our tests on over 100 crystals, our DFT code's and VASP's mean charges of an element differed by 0.01 e in the median, and by about 0.3 e at most, in perchlorates, where our DFT code's match a calculation with all the electrons."}, "notes": ["Sites are numbered by element in the order of the structure's list, and are given only where an element's atoms differ by 0.05 e or more.", "A Bader charge is not an oxidation state: in a salt it's usually smaller, and in an alloy it also counts how the atoms share the space.", "Our own script averages the atoms' charges, and gives any maximum of the density on a bond between two like atoms of a non-metal or metalloid to those atoms.", "The values leave out spin–orbit coupling."], "caution": "The crystal's structure or ground state is in some doubt; see the notes after the results.", "values": {"mean_charges_e": {"Ba": 1.33, "Sr": 1.4, "Hg": -0.21, "As": -1.26}, "charges_of_unlike_sites_e": {"As1": -1.16, "As2": -1.36}, "mean_basin_volumes_Å3": {"Ba": 29.7, "Sr": 19.4, "Hg": 27.6, "As": 36.4}}, "structure": {"cell": {"a": 4.526, "b": 17.582, "c": 7.513}, "sites": [["Ba", "4a", 0, 0.2019, 0], ["Sr", "4a", 0, 0.0282, 0.3305], ["Hg", "4a", 0, 0.4045, 0.1702], ["As", "4a", 0, 0.1694, 0.568], ["As", "4a", 0, 0.4391, 0.5412]], "relaxed_in": "r²SCAN+rVV10", "starting_structure": "a guess, made by putting other elements into another crystal's structure, and relaxing or resizing it with learned potentials"}, "ground_state": {"method": "r²SCAN+rVV10", "program": "our DFT code", "energy_above_hull_meV_per_atom": 0, "magnetic_order": "none"}, "notes_on_the_results": {"notes": ["The remaining notes are on the crystal's structure and ground state.", "In r²SCAN+rVV10, a gap as narrow as this crystal's is often half the real one, or less."]}, "run_times": {"this_property": ["Our DFT code, r²SCAN+rVV10 single point with Bader charges (10 atoms, 160 k-points): 47 s on 4 vCPUs (AMD EPYC)."]}}